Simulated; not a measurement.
{"property": "local vibrational modes of a defect", "host": "β-Ga₂O₃", "formula": "Ga2O3", "defect": "Mg on a site of Ga", "symbol": "Mg_Ga", "charge": "-1", "space_group_of_the_host": "C2/m", "series": ["Local modes of an atom on a site of Ga in β-Ga₂O₃", "Local modes of Mg_Ga in β-Ga₂O₃, by charge", "Local modes of Mg_Ga(-1) across hosts"], "method": "Every value is calculated by DFT, and not measured, in the plane-wave PAW program VASP 6.6.1, and is in the meta-GGA r²SCAN unless it's under another method's name. The cell has 80 sites, on the lattice of r²SCAN in our DFT code, with one mean-value k-point, a cutoff of 500 eV and the PAW files Ga_d_GW, Mg and O_GW_new. Its charge has a uniform background, and its forces no correction for that. Each run began with a rough one in PBEsol, from neutral atoms, whose mismatch in charge can set off a BRMIX warning there. The form and spin that it starts from were the lowest at this charge in HSE06, in a search of many sites, shapes and spins in our DFT code, on an earlier build, in which this charge is stable for some Fermi levels. That leaves out states whose carrier spreads into the host's bands. Such a search misses a lower form in about 4% of cases. r²SCAN relaxed that start, and moved the light atom (Mg#1) by ±0.02 Å along three axes. The other force constants began as the perfect supercell's in r²SCAN, with guessed springs for new bonds. Those that a local mode needs were then calculated, by further moves along it, until at least 95% of it lay along calculated moves. That analysis is by our own code. To compare methods, the screened hybrid HSE06 and the GGAs PBEsol and RPBE were each set to relax the defect in that cell, and to move one light atom there along its stiffest axis. All keep that one lattice. Each method's own would change its values. There is no dispersion term, spin–orbit coupling, temperature or zero-point expansion of the lattice.", "lab_check": "For modes of heavier atoms, r²SCAN passed a check against 45 measured lines in semiconductors, with none in an oxide. It found no mode for one. Its harmonic values of the rest were 2.0% off on average and 9% at worst, and its changes between defects in one host were 8% off, with the right sign in 269 of the 270 that were over 3%. HSE06 was about 2% off, and PBEsol and RPBE 3 to 4% too low. Over both H and heavier atoms, 45 isotope shifts were 4.6% off. Most of the measured lines were read in abstracts, reviews and tables, and no mode in a gap of the host's bands was among them.", "known_error": "In 95 defects in oxides, nitrides and other crystals with wide gaps, a cell of about twice this size changed local modes by 0.5% on average and 2.6% at most, but for one that relaxed otherwise. A 2×2×2 k-mesh changed those of about 120 defects by 0.2% on average and 3% at most. Harder PAW files at 950 eV changed 115 defects' modes by 0.5% on average and 7% at most. Moving every atom changed three defects' by at most 0.2%. A mode near a band's edge can count as local in one cell and not in another, and one can be missed if it's weakly localised, above all in a gap, or if it lies mostly on a displaced neighbour. Under 1,000 cm⁻¹ HSE06's values, which come from its forces, are now and then rough. ", "definitions": "A local mode here lies outside the perfect crystal's phonon bands (over 1% above their top, or in a gap and 2.5% clear of them), and has at least 30% of its kinetic energy on the light atoms and their neighbours. The defect's other atoms may have modes of their own, which are given apart, and only where they were calculated and lie over 2% above the bands. The point group is that of the atoms within about 3 Å of the defect, to 0.05 Å. Modes that it makes degenerate are given as one, at their mean, since the cell's shape and its k-points can split them, and can lower the point group too. Wavenumbers are harmonic unless they're called anharmonic, and are for each element's commonest isotope. Whether a mode shows in infrared absorption or Raman scattering isn't calculated. A light atom's force constants and own wavenumbers are with every other atom held, along its three principal axes, and aren't lines of a spectrum. Its quartiles are those of the wavenumbers among which its kinetic energy along that axis is shared once all atoms move. Inside the host's bands these are rough, since they rest mostly on the perfect crystal's force constants, and are no sharp lines. A small v is a vacancy.", "structure_in_r²SCAN": {"shape": "One Mg lies on a 6-fold site of Ga, with 6 O at 1.99 to 2.13 Å.", "point_group": "Cs", "atoms_Å": {"Mg#1": "0.000 0.000 0.000", "O#2": "-1.954 -0.003 -0.364", "O#3": "0.417 -1.580 -1.189", "O#4": "0.417 1.579 -1.193", "O#5": "1.933 0.001 0.745", "O#6": "-0.165 1.579 1.414", "O#7": "-0.166 -1.580 1.419"}, "largest_force_left_eV/Å": 0.003}, "electrons_in_r²SCAN": {"net_spin_μB": 0, "least_gap_within_one_spin_at_the_k_point_eV": 3.93, "energies_of_other_net_spins_above_it_unrelaxed_eV": {"2 μB": 3.95}}, "top_of_the_host's_phonon_bands_in_r²SCAN": "809 cm⁻¹, from the force constants of a perfect cell of 170 sites. Those lack the long-range field of the longest longitudinal optical waves, which may lie higher, or in a gap. Without that field a gap among the optical bands can also close, and a mode in it then isn't listed.", "local_modes": "In r²SCAN none was found about Mg#1, whose motion is shared among the host's own modes, or only weakly localised.", "light_atoms_in_r²SCAN": [{"atom": "Mg#1", "neighbours_Å": {"O#2": 1.988, "O#3": 2.021, "O#4": 2.022, "O#5": 2.072, "O#6": 2.126, "O#7": 2.13}, "principal_axes": [{"axis": "0.92 0.13 0.38", "force_constant_eV/Å²": 13.9, "own_wavenumber_cm⁻¹": 397, "quartiles_cm⁻¹": [340, 380, 430]}, {"axis": "-0.13 0.99 -0.03", "force_constant_eV/Å²": 13.6, "own_wavenumber_cm⁻¹": 393, "quartiles_cm⁻¹": [320, 380, 450]}, {"axis": "0.38 0.02 -0.93", "force_constant_eV/Å²": 9.7, "own_wavenumber_cm⁻¹": 332, "quartiles_cm⁻¹": [240, 330, 370]}]}], "own_wavenumber_of_Mg#1_along_its_stiffest_axis": {"by_method_cm⁻¹": {"r²SCAN": 397, "HSE06": 390, "PBEsol": 387, "RPBE": 401}, "methods'_range_as_%_of_their_mean": 3.5}, "bonds_by_method_Å": {"mean from Mg#1 to O#2, O#3 and O#4": {"r²SCAN": 2.01, "HSE06": 2.014, "PBEsol": 2.014, "RPBE": 2.009}}, "host_crystal": {"primitive_cell_Å": ["0.0000 3.0398 0.0000", "-1.3888 0.0000 5.6410", "6.1283 -1.5199 0.0022"], "supercell_matrices": {"80 sites": [[-1, 1, -1], [2, 0, -1], [-3, -1, -1]]}}, "run_times": ["r²SCAN relaxation, force constants and local modes, in VASP, in the small cell (80 atoms): 1,846 s on 16 vCPUs (AMD EPYC).", "HSE06 relaxation and displacements, in VASP, in the small cell (80 atoms): 1,620 s on 32 vCPUs (AMD EPYC).", "PBEsol relaxation and displacements, in VASP, in the small cell (80 atoms): 409 s on 16 vCPUs (Intel Xeon).", "RPBE relaxation and displacements, in VASP, in the small cell (80 atoms): 394 s on 16 vCPUs (AMD EPYC).", "r²SCAN single point at another spin, in VASP, in the small cell (80 atoms): 199 s on 16 vCPUs (Intel Xeon)."]}